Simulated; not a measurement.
{"material": "Pnma PtSi(101) on P4₃2₁2 Cu₂S(100)", "family": "metals on semiconductors and insulators", "design": {"substrate": "Cu2S", "film": "PtSi", "fit": 1}, "method": "One abrupt interface between two stoichiometric slabs in vacuum, at 0 K, with the film strained to the substrate. Indices are on the axes of each space group's standard setting. Each crystal was relaxed beforehand in r²SCAN+rVV10 in VASP. The learned potential PET-MAD ranked its faces and endings, and with D3 chose the arrangement, and but for magnetic metals and some other magnets set the film's thinning and inner displacements and each slab's far face, which DFT holds as they are. r²SCAN+rVV10 in our DFT code (PAW, 480 eV, dipole correction) relaxed up to 6 Å on each side of the interface, and the same atoms of each slab alone, for up to three pairs of endings. The values are those of the pair with the highest work of separation less the cost of its two cuts, which is the potential's less what the bare slabs gain in DFT. Band edges are those of the unstrained bulk crystals in HSE06, plus any spin–orbit shift from r²SCAN in VASP, lined up by the atoms' potentials in each slab's middle, and followed to the interface along any field there.", "check_against_measurements": {"summary": "The barriers were compared with published measurements on 249 pairs, whatever face was measured and with a pair's two barriers related by its measured gap, and were 0.45 eV off for electrons and 0.53 for holes (root mean square), with the largest misses on wide gaps. Their differences between two substrates under one metal beat predicting none, though for electrons only narrowly without the gaps of over 5 eV, but those between two metals on one substrate didn't: they were 0.44 eV off against 0.38, though 70% of those measured at 0.2 eV or more had the right sign. The works were compared with those of 62 pairs, mostly from liquid drops on ceramics or glass and then raised by 28% (the median by which the solid metals' calculated surface energies exceed their liquids' measured surface tensions), and were 0.76 J/m² too high on average, most of all on nitrides, SiC and diamond, and their differences were worse than predicting none (1.04 against 0.54 J/m²). The dipole is unchecked. Where two metals' barriers were calculated to differ by 0.65 eV or more, the measured difference was typically a third of that, so a ranking of metals is the calculation's, and may not hold in real contacts. The 25 electron barriers that were calculated at 0.6 eV or less, with 1.5 eV or more for holes, were 0.5 eV too low on average. About a fifth of the library was added after this comparison: most of its magnets, ordered alloys and semimetals, every crystal of over 24 atoms, and those with Pr, Nd or a noble gas. Eleven electron barriers with those metals, seven of them Cr's, were then 0.77 eV off, or 0.43 without Cr on BN, which was 2.2 eV too low. Three more were stopped unfinished.", "properties": {"electron barrier": {"bar": "missed, with an error in a change of substrate of 0.63 eV, against a bar of 0.40 and 1.31 for predicting no change", "least_change_taken_as_resolved": "0.65 eV"}, "hole barrier": {"bar": "missed, with an error in a change of substrate of 0.80 eV, against a bar of 0.40 and 1.71 for predicting no change", "least_change_taken_as_resolved": "0.8 eV"}}, "failed": {"a barrier's change between two metals on one substrate": "an error of 0.44 eV, against a bar of 0.40 and 0.38 for predicting no change", "work of separation": "an error in a change of 1.04 J/m², against a bar of 0.45 and 0.54 for predicting no change"}}, "known_limit": "Against measurements of liquid metals on crystals with a gap, this method's works of separation did worse than predicting no change. They are those of ideal, clean faces, and can be many times the measured ones, above all on diamond, SiC and nitrides.", "warnings": ["Nothing tests how far the two crystals would react in time, or whether this interface could be grown. Other faces, endings or oxygen contents can give very different values."], "caution": "Some of these results are doubtful; see the notes after them.", "substrate": {"formula": "Cu2S", "space_group": "P4_32_12", "lattice_lengths_A": [3.968, 3.968, 11.116], "face": "(100)", "cells_in_the_ending": 1, "outer_planes_before_relaxing": "Cu, CuS at 0.7 Å, Cu at 2.0 Å, Cu₂S₂ at 2.6 Å (the cut goes through a plane of Cu₂S₂, and leaves it partly filled, with CuS)", "on_the_relaxed_bare_face": "each element's outermost atom lies at a depth of 0.0 Å for S and 0.4 Å for Cu", "hse06_gap_eV": 1.32, "r2scan_rvv10_gap_without_spin_orbit_coupling_eV": 0.51, "spin_orbit_coupling_included": true, "bare_ionisation_energy_eV": 5.88, "bare_electron_affinity_eV": 4.56}, "film": {"formula": "PtSi", "space_group": "Pnma", "lattice_lengths_A": [5.611, 3.606, 5.932], "face": "(101)", "cells_in_the_ending": 1, "outer_planes_before_relaxing": "Pt₂Si, Si at 0.9 Å, Si at 1.7 Å, Pt₂Si at 2.5 Å", "on_the_relaxed_bare_face": "each element's outermost atom lies at a depth of 0.0 Å for Si and 0.1 Å for Pt", "note": "The lattice lengths are the unstrained crystal's, and the bare levels the strained film's.", "bare_work_function_eV": 5.06}, "fit": "3 cells of PtSi(101) on 2 of Cu₂S(100), with [10-1] along [010], in 88.2 Å² and 216 atoms; the film is strained by +2.8% and −2.8% in the plane and −0.3% along its normal", "values": {"electron_barrier_eV": 0.62, "hole_barrier_eV": 0.7, "work_of_separation_J_per_m2": 1.51, "shortest_distance_across_A": 2.26, "interface_dipole_eV": -0.11}, "standard_errors": {"electron_barrier_eV": 0.2, "hole_barrier_eV": 0.2, "interface_dipole_eV": 0.2}, "definitions": {"electron_barrier_eV": "The substrate's conduction edge less the Fermi level.", "hole_barrier_eV": "The Fermi level less the substrate's valence edge.", "work_of_separation_J_per_m2": "The energy to part the interface into two relaxed slabs, with the film still strained.", "shortest_distance_across_A": "The shortest distance between an atom of the substrate and one of the film.", "interface_dipole_eV": "How far joining raises the film's levels against the substrate's, from where a common vacuum level puts them.", "standard_errors": "Rough allowances for tied endings, a field in a slab, charge in r²SCAN's bands or a semimetal's gap on the k-mesh. They aren't statistical, and leave out the method's own error."}, "search": ["the learned potential PET-MAD, with D3's dispersion, relaxed 32 placings, and has a work of separation of 1.60 J/m² for this one", "Cu₂S ends, before relaxing and in one cell of its face, in Cu, CuS at 0.7 Å, Cu at 2.0 Å, Cu₂S₂ at 2.6 Å (the cut goes through a plane of Cu₂S₂, and leaves it partly filled, with CuS)", "PtSi ends, before relaxing and in one cell of its face, in Pt₂Si, Si at 0.9 Å, Si at 1.7 Å, Pt₂Si at 2.5 Å"], "other_endings": [], "bonding": "shortest distance across 2.26 Å (Si–Cu, the film's atom first); contacts within 1.17 times their covalent radii and 0.7 Å of both atoms' shortest: Si–Cu 10.2 per nm² at 2.26–2.80 Å, Pt–S 3.4 per nm² at 2.50–2.53 Å, Pt–Cu 17.0 per nm² at 2.54–3.13 Å", "structure": {"cell_A": [[7.937, 0.0, 0.0], [0.0, 11.116, 0.0], [0.0, 0.0, 50.4]], "symbols": "Cu Cu S Cu S Cu Cu S Cu Cu S Cu Cu S Cu Cu S Cu Cu S Cu Cu S Cu Cu S Cu Cu S Cu Cu S Cu Cu S Cu Cu S Cu Cu S Cu Cu S Cu Cu S Cu Cu S Cu Cu S Cu Cu S Cu Cu S Cu Cu S Cu Cu S Cu Cu S Cu S Cu Cu Cu Cu S Cu S Cu Cu S Cu Cu S Cu Cu S Cu Cu S Cu Cu S Cu Cu S Cu Cu S Cu Cu S Cu Cu S Cu Cu S Cu Cu S Cu Cu S Cu Cu S Cu Cu S Cu Cu S Cu Cu S Cu Cu S Cu Cu S Cu Cu S Cu Cu S Cu Cu S Cu S Cu Cu Pt Pt Si Si Si Si Pt Pt Pt Pt Si Si Si Si Pt Pt Pt Pt Si Si Si Si Pt Pt Pt Pt Si Si Si Si Pt Pt Pt Pt Si Si Si Si Pt Pt Pt Pt Si Si Si Si Pt Pt Pt Pt Si Si Si Si Pt Pt Pt Pt Si Si Si Si Pt Pt Pt Pt Si Si Si Si Pt Pt", "substrate_atoms": 144, "positions_from_the_learned_potential_A": [[1.09, 4.65, 8.04], [2.47, 6.88, 8.37], [3.11, 5.2, 7.22], [3.04, 4.66, 9.5], [1.76, 8.56, 9.51], [0.51, 6.67, 10.03], [3.61, 1.92, 10.17], [1.67, 2.6, 9.4], [7.72, 9.27, 10.33], [1.05, 4.15, 10.86], [7.84, 0.06, 11.54], [1.54, 1.72, 11.71], [2.3, 7.59, 11.52], [3.49, 5.53, 11.74], [1.88, 10.22, 12.28], [4.0, 3.75, 13.14], [1.97, 8.34, 13.61], [0.65, 6.48, 13.61], [3.32, 0.92, 13.62], [1.99, 2.78, 13.63], [0.01, 9.26, 14.27], [1.99, 4.64, 14.95], [0.01, 0.0, 15.59], [1.33, 1.86, 15.6], [2.64, 7.42, 15.61], [3.96, 5.56, 15.61], [1.98, 10.19, 16.25], [3.96, 3.7, 16.93], [1.97, 8.34, 17.58], [0.65, 6.48, 17.58], [3.32, 0.92, 17.59], [1.99, 2.78, 17.6], [0.01, 9.26, 18.24], [1.99, 4.64, 18.92], [0.01, 0.0, 19.56], [1.33, 1.86, 19.56], [2.64, 7.42, 19.57], [3.96, 5.56, 19.58], [1.98, 10.19, 20.22], [3.96, 3.7, 20.9], [1.97, 8.34, 21.54], [0.65, 6.48, 21.55], [3.32, 0.92, 21.56], [1.99, 2.78, 21.56], [0.01, 9.26, 22.21], [1.99, 4.64, 22.89], [0.01, 0.0, 23.53], [1.33, 1.86, 23.53], [2.64, 7.42, 23.54], [3.96, 5.56, 23.55], [1.98, 10.19, 24.19], [3.96, 3.7, 24.87], [1.97, 8.34, 25.51], [0.65, 6.48, 25.52], [3.32, 0.92, 25.53], [1.99, 2.78, 25.53], [7.92, 9.24, 26.23], [2.35, 4.75, 26.76], [0.13, 0.01, 27.48], [1.61, 1.74, 27.54], [3.0, 7.35, 27.3], [4.25, 5.52, 27.67], [2.3, 10.37, 27.76], [4.37, 4.33, 30.05], [2.35, 8.47, 29.18], [0.48, 7.22, 29.14], [3.59, 1.08, 28.97], [2.59, 3.11, 29.14], [7.22, 7.26, 31.41], [0.54, 11.09, 31.08], [1.86, 1.68, 30.59], [2.67, 10.28, 30.66], [5.06, 4.65, 8.04], [6.44, 6.88, 8.37], [7.08, 5.2, 7.22], [7.01, 4.66, 9.5], [5.72, 8.56, 9.51], [4.48, 6.67, 10.03], [7.58, 1.92, 10.17], [5.64, 2.6, 9.4], [3.75, 9.27, 10.33], [5.02, 4.15, 10.86], [3.87, 0.06, 11.54], [5.51, 1.72, 11.71], [6.27, 7.59, 11.52], [7.45, 5.53, 11.74], [5.85, 10.22, 12.28], [0.03, 3.75, 13.14], [5.94, 8.34, 13.61], [4.62, 6.48, 13.61], [7.28, 0.92, 13.62], [5.96, 2.78, 13.63], [3.97, 9.26, 14.27], [5.96, 4.64, 14.95], [3.98, 0.0, 15.59], [5.3, 1.86, 15.6], [6.6, 7.42, 15.61], [7.93, 5.56, 15.61], [5.95, 10.19, 16.25], [7.93, 3.7, 16.93], [5.94, 8.34, 17.58], [4.62, 6.48, 17.58], [7.28, 0.92, 17.59], [5.96, 2.78, 17.6], [3.97, 9.26, 18.24], [5.96, 4.64, 18.92], [3.98, 0.0, 19.56], [5.3, 1.86, 19.56], [6.6, 7.42, 19.57], [7.93, 5.56, 19.58], [5.95, 10.19, 20.22], [7.93, 3.7, 20.9], [5.94, 8.34, 21.54], [4.62, 6.48, 21.55], [7.28, 0.92, 21.56], [5.96, 2.78, 21.56], [3.97, 9.26, 22.21], [5.96, 4.64, 22.89], [3.98, 0.0, 23.53], [5.3, 1.86, 23.53], [6.6, 7.42, 23.54], [7.93, 5.56, 23.55], [5.95, 10.19, 24.19], [7.93, 3.7, 24.87], [5.94, 8.34, 25.51], [4.62, 6.48, 25.52], [7.28, 0.92, 25.53], [5.96, 2.78, 25.53], [3.94, 9.32, 25.88], [6.24, 4.65, 26.89], [4.46, 11.05, 27.23], [5.63, 1.94, 27.59], [6.74, 7.19, 27.26], [0.32, 5.48, 27.6], [6.47, 9.75, 28.47], [0.43, 3.56, 29.21], [6.14, 7.76, 29.49], [4.0, 6.8, 29.79], [7.21, 0.94, 29.43], [6.23, 3.12, 29.41], [1.98, 7.52, 31.24], [5.06, 11.08, 30.29], [5.7, 1.96, 31.32], [5.54, 9.07, 31.3], [1.69, 5.56, 43.05], [5.62, 3.7, 43.02], [3.21, 3.71, 43.18], [0.02, 3.7, 42.44], [5.84, 5.56, 41.61], [2.58, 5.56, 40.91], [0.17, 5.56, 40.64], [4.09, 3.71, 40.63], [5.75, 5.56, 39.13], [1.77, 3.7, 39.08], [7.33, 3.7, 38.97], [4.09, 3.71, 38.24], [2.03, 5.55, 37.52], [6.75, 5.53, 36.82], [4.36, 5.59, 36.67], [0.35, 3.64, 36.63], [1.97, 5.5, 35.17], [5.96, 3.78, 35.08], [3.54, 3.73, 34.84], [0.36, 3.76, 34.14], [6.3, 5.57, 33.3], [2.92, 5.37, 31.64], [0.7, 5.55, 32.59], [4.5, 3.94, 32.67], [1.69, 9.26, 43.05], [5.62, 7.41, 43.02], [3.21, 7.41, 43.18], [0.02, 7.41, 42.44], [5.84, 9.26, 41.61], [2.58, 9.26, 40.91], [0.17, 9.26, 40.64], [4.09, 7.41, 40.63], [5.75, 9.27, 39.13], [1.77, 7.4, 39.08], [7.33, 7.41, 38.97], [4.09, 7.42, 38.24], [2.03, 9.25, 37.52], [6.74, 9.23, 36.81], [4.36, 9.29, 36.66], [0.35, 7.38, 36.62], [2.06, 9.19, 35.11], [5.93, 7.43, 35.05], [3.55, 7.27, 34.79], [0.35, 7.31, 34.15], [6.23, 9.27, 33.51], [3.08, 9.05, 32.8], [0.58, 9.21, 32.74], [4.43, 6.99, 32.56], [1.69, 1.85, 43.05], [5.62, 11.11, 43.02], [3.21, 0.0, 43.18], [0.02, 11.11, 42.44], [5.84, 1.85, 41.61], [2.58, 1.85, 40.91], [0.17, 1.85, 40.64], [4.09, 0.0, 40.63], [5.75, 1.86, 39.13], [1.77, 11.11, 39.08], [7.33, 11.12, 38.97], [4.09, 0.01, 38.24], [2.03, 1.84, 37.52], [6.74, 1.82, 36.82], [4.35, 1.89, 36.66], [0.39, 11.05, 36.64], [2.04, 1.8, 35.12], [5.95, 0.05, 35.13], [3.55, 11.09, 34.85], [0.34, 11.1, 34.24], [6.2, 1.91, 33.54], [3.05, 1.97, 32.72], [0.53, 1.86, 32.75], [4.46, 11.06, 32.67]], "relaxed_positions_A": [[1.09, 4.65, 8.04], [2.47, 6.88, 8.37], [3.11, 5.2, 7.22], [3.04, 4.66, 9.5], [1.76, 8.56, 9.51], [0.51, 6.67, 10.03], [3.61, 1.92, 10.17], [1.67, 2.6, 9.4], [7.72, 9.27, 10.33], [1.05, 4.15, 10.86], [7.84, 0.06, 11.54], [1.54, 1.72, 11.71], [2.3, 7.59, 11.52], [3.49, 5.53, 11.74], [1.88, 10.22, 12.28], [4.0, 3.75, 13.14], [1.97, 8.34, 13.61], [0.65, 6.48, 13.61], [3.32, 0.92, 13.62], [1.99, 2.78, 13.63], [0.01, 9.26, 14.27], [1.99, 4.64, 14.95], [0.01, 0.0, 15.59], [1.33, 1.86, 15.6], [2.64, 7.42, 15.61], [3.96, 5.56, 15.61], [1.98, 10.19, 16.25], [3.96, 3.7, 16.93], [1.97, 8.34, 17.58], [0.65, 6.48, 17.58], [3.32, 0.92, 17.59], [1.99, 2.78, 17.6], [0.01, 9.26, 18.24], [1.99, 4.64, 18.92], [0.01, 0.0, 19.56], [1.33, 1.86, 19.56], [2.64, 7.42, 19.57], [3.96, 5.56, 19.58], [1.98, 10.19, 20.22], [3.96, 3.7, 20.9], [1.97, 8.34, 21.54], [0.65, 6.48, 21.55], [3.32, 0.92, 21.56], [1.99, 2.78, 21.56], [0.01, 9.26, 22.21], [1.99, 4.64, 22.89], [0.01, 0.0, 23.53], [1.33, 1.86, 23.53], [2.64, 7.42, 23.54], [3.96, 5.56, 23.55], [1.98, 10.19, 24.19], [3.96, 3.7, 24.87], [1.97, 8.34, 25.51], [0.65, 6.48, 25.52], [3.32, 0.92, 25.53], [1.99, 2.78, 25.53], [7.92, 9.17, 26.3], [2.3, 4.71, 26.78], [0.12, -0.02, 27.48], [1.6, 1.73, 27.53], [3.02, 7.36, 27.3], [4.19, 5.5, 27.68], [2.31, 10.37, 27.75], [4.33, 4.32, 30.07], [2.37, 8.47, 29.2], [0.5, 7.22, 29.12], [3.56, 1.07, 28.97], [2.57, 3.07, 29.17], [7.3, 7.32, 31.4], [0.53, 11.07, 31.09], [1.81, 1.66, 30.59], [2.68, 10.24, 30.7], [5.06, 4.65, 8.04], [6.44, 6.88, 8.37], [7.08, 5.2, 7.22], [7.01, 4.66, 9.5], [5.72, 8.56, 9.51], [4.48, 6.67, 10.03], [7.58, 1.92, 10.17], [5.64, 2.6, 9.4], [3.75, 9.27, 10.33], [5.02, 4.15, 10.86], [3.87, 0.06, 11.54], [5.51, 1.72, 11.71], [6.27, 7.59, 11.52], [7.45, 5.53, 11.74], [5.85, 10.22, 12.28], [0.03, 3.75, 13.14], [5.94, 8.34, 13.61], [4.62, 6.48, 13.61], [7.28, 0.92, 13.62], [5.96, 2.78, 13.63], [3.97, 9.26, 14.27], [5.96, 4.64, 14.95], [3.98, 0.0, 15.59], [5.3, 1.86, 15.6], [6.6, 7.42, 15.61], [7.93, 5.56, 15.61], [5.95, 10.19, 16.25], [7.93, 3.7, 16.93], [5.94, 8.34, 17.58], [4.62, 6.48, 17.58], [7.28, 0.92, 17.59], [5.96, 2.78, 17.6], [3.97, 9.26, 18.24], [5.96, 4.64, 18.92], [3.98, 0.0, 19.56], [5.3, 1.86, 19.56], [6.6, 7.42, 19.57], [7.93, 5.56, 19.58], [5.95, 10.19, 20.22], [7.93, 3.7, 20.9], [5.94, 8.34, 21.54], [4.62, 6.48, 21.55], [7.28, 0.92, 21.56], [5.96, 2.78, 21.56], [3.97, 9.26, 22.21], [5.96, 4.64, 22.89], [3.98, 0.0, 23.53], [5.3, 1.86, 23.53], [6.6, 7.42, 23.54], [7.93, 5.56, 23.55], [5.95, 10.19, 24.19], [7.93, 3.7, 24.87], [5.94, 8.34, 25.51], [4.62, 6.48, 25.52], [7.28, 0.92, 25.53], [5.96, 2.78, 25.53], [3.93, 9.34, 25.9], [6.19, 4.68, 26.86], [4.49, 11.07, 27.24], [5.61, 2.01, 27.61], [6.66, 7.18, 27.28], [0.28, 5.5, 27.59], [6.33, 9.8, 28.52], [0.42, 3.62, 29.07], [6.16, 7.75, 29.52], [4.04, 6.8, 29.88], [7.25, 0.97, 29.39], [6.24, 3.14, 29.46], [1.97, 7.52, 31.28], [5.06, 11.11, 30.29], [5.88, 1.93, 31.35], [5.54, 9.12, 31.28], [1.66, 5.56, 43.11], [5.58, 3.7, 43.07], [3.18, 3.71, 43.24], [-0.02, 3.7, 42.49], [5.81, 5.55, 41.67], [2.55, 5.56, 40.97], [0.14, 5.55, 40.7], [4.05, 3.71, 40.69], [5.72, 5.56, 39.19], [1.74, 3.7, 39.14], [7.29, 3.7, 39.03], [4.06, 3.71, 38.3], [2.0, 5.54, 37.58], [6.72, 5.53, 36.86], [4.34, 5.58, 36.73], [0.32, 3.64, 36.68], [1.99, 5.5, 35.22], [5.94, 3.74, 35.11], [3.54, 3.73, 34.86], [0.37, 3.75, 34.19], [6.31, 5.55, 33.33], [2.92, 5.39, 31.72], [0.7, 5.58, 32.69], [4.51, 3.92, 32.67], [1.66, 9.26, 43.11], [5.58, 7.41, 43.07], [3.18, 7.41, 43.24], [-0.02, 7.41, 42.49], [5.81, 9.26, 41.67], [2.55, 9.26, 40.97], [0.14, 9.26, 40.7], [4.05, 7.41, 40.69], [5.72, 9.27, 39.19], [1.74, 7.4, 39.14], [7.29, 7.41, 39.03], [4.06, 7.42, 38.3], [2.0, 9.25, 37.58], [6.72, 9.22, 36.86], [4.34, 9.28, 36.74], [0.33, 7.37, 36.68], [2.08, 9.2, 35.17], [5.91, 7.43, 35.09], [3.54, 7.27, 34.83], [0.34, 7.33, 34.22], [6.23, 9.26, 33.52], [3.08, 9.05, 32.81], [0.6, 9.23, 32.82], [4.46, 7.03, 32.61], [1.66, 1.85, 43.11], [5.58, 11.11, 43.07], [3.18, 0.0, 43.24], [-0.02, 11.11, 42.49], [5.81, 1.85, 41.67], [2.55, 1.85, 40.97], [0.14, 1.85, 40.7], [4.05, 0.0, 40.69], [5.72, 1.86, 39.19], [1.74, 11.11, 39.14], [7.29, 11.12, 39.03], [4.06, 0.01, 38.3], [2.0, 1.84, 37.58], [6.72, 1.81, 36.88], [4.34, 1.88, 36.73], [0.38, 11.05, 36.7], [2.04, 1.81, 35.17], [5.94, 0.03, 35.18], [3.55, 11.1, 34.9], [0.32, 11.09, 34.3], [6.2, 1.88, 33.59], [3.03, 1.97, 32.73], [0.52, 1.82, 32.8], [4.44, 11.08, 32.71]], "largest_force_eV_per_A": 0.026}, "notes_on_the_results": {"warnings": ["Cu₂S's bare levels, and so the dipole, are those of its partly filled plane, and may be far from a real surface's. So may the line-up, where the crystals hardly bond.", "The Fermi level has reached r²SCAN's own valence band, whose carriers hold it back, so the barriers are less sure. The edges are read just behind the relaxed atoms.", "The joined cell has rearranged, moving an atom of Cu in Cu₂S by 2.9 Å, and another search could end elsewhere.", "The crystals have begun to react or mix, and the values include that. These atoms have lost at least half of their shortest bonds to their own crystal, and are bonded to the other: 1 Cu of Cu₂S (from S to Pt) and 1 Cu of Cu₂S (from S to Si).", "Alone, the slab of Cu₂S has rearranged, moving an atom of Cu by 1.4 Å. Its bare levels are that slab's, and the work is measured against it."]}, "run_times": ["structure search with the learned potential PET-MAD and D3 (216 atoms): 878 s on 16 vCPUs (AMD EPYC).", "r²SCAN+rVV10 potentials and edges of a bulk crystal in our DFT code (12 atoms): 11 s on 16 vCPUs (Intel Xeon).", "HSE06 band edges of a bulk crystal in our DFT code (12 atoms): 13 s on 16 vCPUs (AMD EPYC).", "r²SCAN+rVV10 relaxation of a slab in our DFT code, 3 runs (72 to 216 atoms): 91 to 552 s each on 16 vCPUs (AMD EPYC).", "r²SCAN+rVV10 single point of a slab in our DFT code (216 atoms): 392 s on 60 vCPUs (AMD EPYC).", "r²SCAN+rVV10 single point of a slab in our DFT code, 2 runs (72 to 144 atoms): 46 to 346 s each on 16 vCPUs (AMD EPYC, Intel Xeon)."]}